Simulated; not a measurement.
{"property": "nucleation of a metal on a surface: a small cluster, flat against heaped", "metal": "Rh", "atoms": 2, "substrate": "hydroxylated monoclinic HfO₂(-111), with 2.3 terminal OH and 2.3 bridging OH per nm²", "series": ["Rh clusters on hydroxylated monoclinic HfO₂(-111), with 2.3 terminal OH and 2.3 bridging OH per nm², by the number of atoms", "Clusters of 2 atoms on hydroxylated monoclinic HfO₂(-111), with 2.3 terminal OH and 2.3 bridging OH per nm², by the metal", "Clusters of 2 Rh atoms, by the substrate"], "slab": "The slab was cut from the bulk crystal, with 3 trilayers, of which the lowest is held. Water was split on it, at places that were sought with the learned potential PET-MAD and ranked in r²SCAN+rVV10. Its back has the same ending, which is held too. Its cell has 126 atoms. A terminal OH can lean over to bridge two Hf at almost no change of energy, so an adsorbate can move it. On the like face of ZrO₂ every OH is bridging.", "method": "Plane-wave PAW DFT, with a dipole correction, a 2×2 k-mesh and 0.03 eV of Gaussian smearing, from which the energies are extrapolated to none. r²SCAN+rVV10 (cutoff 570 eV) chose the structures. PBEsol (510 eV) and rev-vdW-DF2 (510 eV) relaxed those again wherever they give a value, with no wider search. All are on r²SCAN+rVV10's lattice. HSE06+D3(BJ) (510 eV) gives single points on r²SCAN+rVV10's structures. In the DFT code each final energy had a search for lower electronic states with collinear spins, which doesn't try every magnetic order. There is no spin–orbit, zero-point or thermal term, and no vibrations were calculated. The free atom is in each method's lowest state, which needn't be the real atom's.", "search": "The learned potentials PET-MAD-S v1.6.0 and PET-OMat-S v1.0.0 (with D3) and a third one relaxed 406 random, grown and altered starts, some of them as deep as the lone adatom, and any that split or came within 4.3 Å of its periodic image was dropped. r²SCAN+rVV10 at 450 eV on a 1×1 k-mesh shifted off Γ began to relax 26 of their low structures, and went on with 9, of which 4 had the full settings. A potential also chose some of the relaxations' steps, but every structure here ends on DFT's own forces (at most 0.06 eV/Å, or 0.08 in the other relaxed methods). The lone adatom was relaxed from a structure that another search had found.", "definitions": "A cluster is heaped if an atom sits on top of others, or stands over 1.2 Å above one and clearly further from the slab, so an upright one counts. Any other is called flat, and can be tilted, puckered or even three-dimensional. Either may be a saddle. One under which a bond of the slab has parted counts apart, as reacted. Reactions, alloying and defects weren't searched for. But for their difference, the energies are of the lower of flat and heaped, and a positive binding is a gain.", "known_errors": "This method missed our own marks against measurements. In r²SCAN+rVV10, dimers' binding on metals had a median error of 47% (0.09 eV; always guessing the measured median gives 34%), too strong in 6 of 14, with the right sign in 10 of 11 changes over 0.1 eV. Lone atoms' binding, nearly all on metals, had a median error of 26% (0.53 eV; always guessing the measured median gives 15%), too strong in 21 of 26, with the right sign in 48 of 62 changes over 0.1 eV. Whether the flat cluster of six is the lower gave the observed wetting in 50 of 59 pairs, and wrongly said 'wets' in 9 and 'does not wet' in 0, while guessing that metals alone are wetted gets 50. No nitride, silica or passivated face was among these. A search of twice the effort from another seed, on 25 random pairs of this sort, ended over 0.1 eV lower for 8 of 129 structures and as much higher for 1 (by at most 1.2 eV, or 11% of that one's binding against free atoms). It found 6 forms that the first hadn't, and missed 3. With a denser mesh (and a metal one layer thicker) or a wider sheet, the binding per atom of 12 clusters of four against free atoms moved by at most 0.09 eV (2%). Heaped less flat moved by at most 0.11 eV (10% of its mean size), but for one case whose new search missed the lowest heap, by 2.0 eV.", "doubts": ["Some of these results are doubtful; see the notes after them."], "energies_eV": {"heaped less flat, for the whole cluster (positive if flat is lower)": {"r²SCAN+rVV10": 1.23, "PBEsol": 1.34, "rev-vdW-DF2": 1.15}, "binding per atom, against lone adatoms": {"r²SCAN+rVV10": 0.21, "PBEsol": 0.26, "rev-vdW-DF2": 0.21, "HSE06+D3(BJ)": 0.08}, "binding of the last atom, against a lone adatom": {"r²SCAN+rVV10": 0.43, "PBEsol": 0.51, "rev-vdW-DF2": 0.42, "HSE06+D3(BJ)": 0.17}, "energy per atom over the bulk metal": {"r²SCAN+rVV10": 2.72, "PBEsol": 2.98, "rev-vdW-DF2": 2.85}, "binding per atom, against free atoms": {"r²SCAN+rVV10": 3.07, "PBEsol": 3.69, "rev-vdW-DF2": 3.26, "HSE06+D3(BJ)": 2.62}}, "agreement_on_the_sign": {"heaped less flat, for the whole cluster (positive if flat is lower)": "all 3 methods agree", "binding per atom, against lone adatoms": "all 4 methods agree"}, "changes_of_form": ["In HSE06+D3(BJ) the heaped cluster gave no value."], "reacted_over_the_lowest_intact_in_r²SCAN+rVV10_eV": -0.37, "structures_in_r²SCAN+rVV10": {"surface_cell_ang": [[11.87, 0.0], [-4.94, 11.03]], "flat": {"shape": "a line", "raised_atoms": 0, "distances_between_neighbours_ang": [2.71], "each_atom's_nearest_in_the_slab_ang": ["O 2.15, O 2.17, O 2.24", "O 2.08, O 2.12"], "heights_over_the_clean_slab's_highest_atom_but_H_ang": [0.18, 0.03], "largest_move_of_a_slab_atom_but_H_ang": 1.05, "bader_charge_e": 0.17, "atoms'_Hirshfeld_moments_muB": [1.3, 0.5], "moment_of_the_cell_muB": 2.0, "highest_filled_and_lowest_empty_level_on_the_mesh_from_the_vacuum_eV": [-4.47, -3.14], "binding_within_the_cluster_lifted_off_and_frozen_eV": 1.83, "binding_of_that_frozen_cluster_to_the_slab_eV": 4.3, "distance_to_its_periodic_image_ang": 9.5, "atoms_from_its_middle_ang": ["Rh 1.21 0.60 0.08", "Rh -1.21 -0.61 -0.08"], "nearest_slab_atoms_ang": ["O -0.61 1.21 -0.89", "O -2.28 -2.42 0.16", "O 3.38 0.44 -0.03", "O 1.76 0.34 -2.08", "H -1.65 -3.01 0.59", "Hf 0.65 -1.43 -1.66", "H 2.92 -1.48 -0.24", "Hf 0.77 2.33 -1.99", "Hf -2.20 0.71 -2.26", "H 4.04 0.57 0.66", "O -1.05 -1.09 -2.95", "O -3.50 -0.88 -1.98", "Hf -2.30 -2.64 -1.98", "O 2.43 -2.17 -0.73", "O -0.29 -3.29 -1.45", "O -3.38 1.69 -0.68", "O 2.80 2.76 -1.89"]}, "heaped": {"shape": "a line", "raised_atoms": 1, "distances_between_neighbours_ang": [2.41], "each_atom's_nearest_in_the_slab_ang": ["H 3.11, O 3.48", "O 2.06, O 2.13, O 2.20"], "heights_over_the_clean_slab's_highest_atom_but_H_ang": [2.05, 0.02], "largest_move_of_a_slab_atom_but_H_ang": 0.39, "bader_charge_e": 0.03, "atoms'_Hirshfeld_moments_muB": [1.9, 0.1], "moment_of_the_cell_muB": 2.0, "highest_filled_and_lowest_empty_level_on_the_mesh_from_the_vacuum_eV": [-4.26, -3.1], "binding_within_the_cluster_lifted_off_and_frozen_eV": 2.29, "binding_of_that_frozen_cluster_to_the_slab_eV": 2.61, "distance_to_its_periodic_image_ang": 11.0, "atoms_from_its_middle_ang": ["Rh -0.40 0.50 1.02", "Rh 0.40 -0.50 -1.02"], "nearest_slab_atoms_ang": ["O 2.46 -0.57 -0.93", "O -1.42 -0.59 -2.13", "O 0.95 -0.89 -3.11", "Hf -0.17 1.09 -2.93", "H 1.88 -2.73 -1.08", "Hf -0.32 -2.50 -2.70", "H 2.97 -0.35 -0.15", "O 1.41 -3.33 -1.68", "H -2.16 2.58 -0.50", "O 1.86 1.58 -2.90", "Hf 2.94 -0.27 -3.01"]}, "reacted": {"shape": "a line", "distances_between_neighbours_ang": [2.58], "each_atom's_nearest_in_the_slab_ang": ["O 2.03, O 2.11", "O 2.07, O 2.11, O 2.17"], "heights_over_the_clean_slab's_highest_atom_but_H_ang": [0.01, -0.09], "slab_bonds_parted": {"Hf–O": 1}, "largest_move_of_a_slab_atom_but_H_ang": 1.55, "bader_charge_e": 0.14, "atoms'_Hirshfeld_moments_muB": [0.0, 0.0], "moment_of_the_cell_muB": 0.0, "highest_filled_and_lowest_empty_level_on_the_mesh_from_the_vacuum_eV": [-4.49, -3.16], "distance_to_its_periodic_image_ang": 9.5, "atoms_from_its_middle_ang": ["Rh 0.45 -1.21 0.05", "Rh -0.45 1.21 -0.05"], "nearest_slab_atoms_ang": ["O -0.55 -2.96 0.26", "O 1.37 0.52 -0.75", "O -2.45 1.70 0.40", "O -0.19 3.35 0.05", "Hf -0.33 0.09 -2.27", "H -2.36 2.53 0.88", "H 0.64 3.43 0.54", "H -1.28 -3.06 0.87", "Hf 2.52 -1.86 -1.57", "Hf -0.46 -3.19 -1.84", "O 0.86 -1.63 -2.86", "O 0.66 2.12 -2.69", "O -1.66 -1.46 -2.08", "O 1.58 -3.75 -1.32", "Hf -3.11 1.90 -1.57", "O -1.84 3.48 -1.95"]}}, "states_in_HSE06+D3(BJ)": {"flat": {"moment_of_the_cell_muB": 2.0, "highest_filled_and_lowest_empty_level_on_the_mesh_from_the_vacuum_eV": [-5.08, -2.46]}, "clean slab": {"band_edges_from_the_vacuum_on_a_2x2_mesh_through_Gamma_eV": [-7.74, -1.76]}}, "lone_adatom": {"binding_against_the_free_atom_eV": {"r²SCAN+rVV10": 2.85, "PBEsol": 3.44, "rev-vdW-DF2": 3.05, "HSE06+D3(BJ)": 2.54}, "in_r²SCAN+rVV10": {"each_atom's_nearest_in_the_slab_ang": ["O 2.04, O 2.05"], "heights_over_the_clean_slab's_highest_atom_but_H_ang": [0.15], "largest_move_of_a_slab_atom_but_H_ang": 1.06, "bader_charge_e": 0.09, "atoms'_Hirshfeld_moments_muB": [0.9], "moment_of_the_cell_muB": 1.0, "highest_filled_and_lowest_empty_level_on_the_mesh_from_the_vacuum_eV": [-4.7, -3.42]}}, "free_atom's_unpaired_electrons": {"r²SCAN+rVV10": 3.0, "PBEsol": 3.0, "rev-vdW-DF2": 3.0, "HSE06+D3(BJ)": 3.0}, "bulk_metal_cohesive_energy_eV": {"r²SCAN+rVV10": 5.79, "PBEsol": 6.67, "rev-vdW-DF2": 6.11}, "clean_slab_in_r²SCAN+rVV10": {"band_edges_from_the_vacuum_on_a_2x2_mesh_through_Gamma_eV": [-7.01, -2.15]}, "notes_on_the_results": {"doubts": ["Under the lone adatom, a slab atom over 4.5 Å away moved by 1.8 Å, so its energy may include a change of the surface itself.", "The lone adatom is only metastable. A separate search found one that stretches or opens a bond of the surface, and is more strongly bound by 0.12 eV in PBEsol (3% of its binding), 0.11 eV in rev-vdW-DF2 (3% of its binding) and 0.18 eV in r²SCAN+rVV10 (6% of its binding).", "With 2 Rh a reacted structure lies lower in r²SCAN+rVV10, so the intact ones that the energies use are only metastable."]}, "run_times": ["relaxations with a learned potential, and not DFT, 6 runs (127 to 128 atoms): 1 to 31 s each on one shared H100.", "search for a cluster's structures on the learned potential PET-MAD-S v1.6.0, 2 runs (127 to 128 atoms): 479 to 848 s each on 8 vCPUs (AMD EPYC).", "search for a cluster's structures on the learned potential PET-OMat-S v1.0.0, 2 runs (127 to 128 atoms): 489 to 602 s each on 8 vCPUs (AMD EPYC).", "r²SCAN+rVV10 points of a first look at a cluster, in the DFT code, 18 runs (127 to 128 atoms): 256 to 884 s each on 8 vCPUs (AMD EPYC, Intel Xeon).", "r²SCAN+rVV10 points of a first look at a cluster (first steps chosen on PET-MAD-S v1.6.0, corrected to them), in the DFT code, 5 runs (127 to 128 atoms): 283 to 641 s each on 8 vCPUs (AMD EPYC, Intel Xeon).", "r²SCAN+rVV10 points of a first look at a cluster (first steps chosen on PET-OMat-S v1.0.0, corrected to them), in the DFT code, 5 runs (127 to 128 atoms): 289 to 888 s each on 8 vCPUs (AMD EPYC, Intel Xeon).", "r²SCAN+rVV10 points that relax a cluster (first steps chosen on PET-MAD-S v1.6.0, corrected to them), in the DFT code, 2 runs (128 atoms): 386 to 1,052 s each on 8 vCPUs (AMD EPYC).", "r²SCAN+rVV10 points that relax a cluster (first steps chosen on PET-OMat-S v1.0.0, corrected to them), in the DFT code, 2 runs (127 to 128 atoms): 298 to 1,048 s each on 8 vCPUs (AMD EPYC).", "r²SCAN+rVV10 points that relax a cluster, in the DFT code, 5 runs (127 to 128 atoms): 91 to 1,071 s each on 8 vCPUs (AMD EPYC, Intel Xeon).", "r²SCAN+rVV10 points that relax a cluster, with the search for lower states (first steps chosen on PET-MAD-S v1.6.0, corrected to them), in the DFT code (128 atoms): 1,153 s on 16 vCPUs (AMD EPYC).", "r²SCAN+rVV10 points that relax a cluster, with the search for lower states, in the DFT code, 3 runs (127 to 128 atoms): 1,156 to 2,407 s each on 16 vCPUs (AMD EPYC).", "search for a cluster's structures at the lone adatom's depth, on the learned potential PET-MAD-S v1.6.0 (128 atoms): 240 s on 16 vCPUs (AMD EPYC).", "search for a cluster's structures at the lone adatom's depth, on the learned potential PET-OMat-S v1.0.0 (128 atoms): 141 s on 16 vCPUs (AMD EPYC).", "r²SCAN+rVV10 points of a first look at a cluster (first steps chosen on PET-MAD-S v1.6.0, corrected to them), in the DFT code, 3 runs (128 atoms): 31 to 39 s each on one H100.", "r²SCAN+rVV10 points of a first look at a cluster (first steps chosen on PET-OMat-S v1.0.0, corrected to them), in the DFT code, 3 runs (128 atoms): 27 to 52 s each on one H100.", "r²SCAN+rVV10 points that relax a cluster (first steps chosen on PET-MAD-S v1.6.0, corrected to them), in the DFT code, 3 runs (128 atoms): 24 to 56 s each on one H100.", "r²SCAN+rVV10 points that relax a cluster (first steps chosen on PET-OMat-S v1.0.0, corrected to them), in the DFT code (128 atoms): 21 s on one H100.", "r²SCAN+rVV10 points that relax a cluster, with the search for lower states (first steps chosen on PET-OMat-S v1.0.0, corrected to them), in the DFT code (128 atoms): 102 s on one H100.", "PBEsol points that relax a cluster, with the search for lower states (first steps chosen on PET-MAD-S v1.6.0, corrected to them), in the DFT code (128 atoms): 1,204 s on 16 vCPUs (Intel Xeon).", "rev-vdW-DF2 points that relax a cluster, with the search for lower states (first steps chosen on PET-MAD-S v1.6.0, corrected to them), in the DFT code (128 atoms): 485 s on 16 vCPUs (AMD EPYC).", "HSE06+D3(BJ) single point, with no result as it ran out of memory, 2 runs: 5,662 to 9,448 s each on 32 vCPUs (AMD EPYC, Intel Xeon).", "HSE06+D3(BJ) single point of a cluster on its slab, with the search for lower states, in the DFT code (128 atoms): 4,928 s on 60 vCPUs (AMD EPYC).", "r²SCAN+rVV10 single points of a cluster lifted off its slab, with the search for lower states, in the DFT code, 2 runs (2 atoms): 487 to 2,607 s each on 8 vCPUs (AMD EPYC, Intel Xeon).", "PBEsol points that relax a cluster, with the search for lower states, in the DFT code, 2 runs (127 to 128 atoms): 520 to 893 s each on 16 vCPUs (AMD EPYC).", "rev-vdW-DF2 points that relax a cluster, with the search for lower states, in the DFT code, 2 runs (127 to 128 atoms): 440 to 1,602 s each on 16 vCPUs (AMD EPYC, Intel Xeon).", "HSE06+D3(BJ) single point, with no result as it ran out of memory: 17,684 s on 60 vCPUs (Intel Xeon).", "r²SCAN+rVV10 relaxation of a clean slab (126 atoms): 1,119 s on 16 vCPUs (Intel Xeon).", "test of whether clusters break a slab's bonds, on the learned potential PET-MAD-S v1.6.0 (130 atoms): 637 s on 4 vCPUs (AMD EPYC).", "test of whether clusters break a slab's bonds, on the learned potential PET-OMat-S v1.0.0 (130 atoms): 578 s on 4 vCPUs (AMD EPYC).", "drawing of a cluster's random starts, 14 runs (127 to 132 atoms): 1 to 3 s each on 4 vCPUs (AMD EPYC, Intel Xeon).", "r²SCAN+rVV10 points that relax a cluster, with the search for lower states (first steps chosen on PET-OMat-S v1.0.0, corrected to them), in the DFT code (127 atoms): 918 s on 16 vCPUs (Intel Xeon).", "PBEsol relaxation of a clean slab, 2 runs (126 atoms): 166 to 484 s each on 16 vCPUs (Intel Xeon).", "rev-vdW-DF2 relaxation of a clean slab, 2 runs (126 atoms): 266 to 363 s each on 16 vCPUs (Intel Xeon).", "HSE06+D3(BJ) single point of a cluster on its slab, with the search for lower states, in the DFT code (127 atoms): 101 s on one H200.", "r²SCAN+rVV10 points that relax a cluster, with the search for lower states, in the DFT code (127 atoms): 32 s on one H100.", "PBEsol points that relax a cluster, with the search for lower states, in the DFT code (127 atoms): 48 s on one H100.", "rev-vdW-DF2 points that relax a cluster, with the search for lower states, in the DFT code (127 atoms): 39 s on one H100.", "HSE06+D3(BJ) single point of a cluster on its slab, with the search for lower states, in the DFT code (127 atoms): 112 s on one H100.", "r²SCAN+rVV10 single point of a clean slab, with the search for lower states, in the DFT code (126 atoms): 700 s on 16 vCPUs (Intel Xeon).", "r²SCAN+rVV10 states of a free atom in the DFT code (1 atoms): 56 s on 8 vCPUs (AMD EPYC).", "r²SCAN+rVV10 relaxation of a bulk metal in the DFT code (1 atoms): 12 s on 8 vCPUs (AMD EPYC).", "r²SCAN+rVV10 single point of a clean slab, for its band edges, in the DFT code (126 atoms): 10 s on one H200.", "PBEsol single point of a clean slab, with the search for lower states, in the DFT code (126 atoms): 386 s on 16 vCPUs (Intel Xeon).", "PBEsol states of a free atom in the DFT code (1 atoms): 18 s on 8 vCPUs (AMD EPYC).", "PBEsol relaxation of a bulk metal in the DFT code (1 atoms): 8 s on 8 vCPUs (AMD EPYC).", "rev-vdW-DF2 single point of a clean slab, with the search for lower states, in the DFT code (126 atoms): 333 s on 16 vCPUs (Intel Xeon).", "rev-vdW-DF2 states of a free atom in the DFT code (1 atoms): 38 s on 8 vCPUs (AMD EPYC).", "rev-vdW-DF2 relaxation of a bulk metal in the DFT code (1 atoms): 8 s on 8 vCPUs (AMD EPYC).", "HSE06+D3(BJ) single point of a clean slab, with the search for lower states, in the DFT code (126 atoms): 95 s on one H200.", "HSE06+D3(BJ) states of a free atom in the DFT code (1 atoms): 57 s on 8 vCPUs (AMD EPYC).", "HSE06+D3(BJ) single point of a clean slab, for its band edges, in the DFT code (126 atoms): 20 s on one H200."]}